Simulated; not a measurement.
{"subject": "The ideal tensile strength of the Σ9 (221)[1-10] symmetric tilt boundary of Cu (fcc), with Pb in place of Cu", "series": ["Tensile strength of the Σ9 (221)[1-10] symmetric tilt boundary of Cu (fcc) with guests, at 2.6 atoms per nm²", "Tensile strength of grain boundaries of Cu (fcc) with Pb"], "method": "Plane-wave PAW DFT in VASP 6.6.1 (our patched build, which its runs name), at 0 K, without vibrations or spin–orbit coupling. A periodic bicrystal is stretched along its boundaries' normal, with its width held at the bulk's and no shear strain, and its atoms are relaxed at each step. The strength is the highest normal stress on that path. r²SCAN, PBEsol and RPBE each have a path of their own, on their own lattice and with their own random shaking. The cell is too small for a crack or a dislocation to start locally, so this is an ideal strength, far above a real one. The cell has 80 sites, is 5.1 Å across at its narrowest, and has two equivalent boundaries about 12 Å apart. Their starting form was proposed by a search on potentials, relaxed by DFT in our DFT code, and scaled to VASP's lattice. Strains count from that clean cell's height. Each boundary has one Pb atom for every 0.39 nm², started at the site that was lowest for it in a wider cell, though another may be lower at this coverage. Whether so much would gather there isn't tested. A large guest's path starts compressed, and that of a small one on a site may start stretched. The clean boundary is pulled in the same cell, which may be wider than its smallest repeat, and so weaker. The steps are of 3% strain, until the stress has fallen by a fifth, or for three steps after its highest. A bicrystal goes on past such a fall while it has slid more than it has opened, and for up to six steps after its highest while its stress is rising again. Two more, of 1.5% and 0.75%, then start from the highest point so far, and from any earlier peak that it fell a fifth from. Each step's start is shaken by 0.02 Å, and relaxed without symmetry, by an optimiser of ours, to 0.008 eV/Å, or until its stress is 30% under the highest. So a stress that is marked as not fully relaxed shows only where we stopped, and might have fallen to nothing. No test for saddles follows, and the highest point usually lies slightly past an instability. The datasets are Cu and Pb_d, the cutoff is 450 eV, and the Gaussian smearing is 0.15 eV. The bicrystal's mesh is 6×4×1. Stresses are corrected for the basis's own (Pulay) stress, which was found from the bulk's energies, and is +0.9 GPa in r²SCAN. The k-points that are listed for the lattice's runs are counted before the crystal's symmetry reduced them. The paths have no spin.", "known_errors": "In our tests, other shaking and a finer k-mesh changed 15 strengths of six boundaries by a median 2%, but one by over 10% (Cu with Bi), and moved Cu's stresses before the peak by up to 9% of its strength, and Al's by about 5%. Merely rerunning an Ir boundary that rearranges changed its strength by up to 12%. Doubling the cell's narrow side lowered the strength of Mo's Σ5 (310) by 11%, and made the Σ3 (111) of Mo and W give way sooner too, but didn't change that of NiAl's Σ5 (310). A second code, our DFT code, with the unstretched cell's height and shear relaxed, gave seven r²SCAN strengths from 5% lower to 0.5% higher. ", "lab_check": "This sort passed its lab check, of the sign of a guest's effect in metals, but with no margin. By the median of two or three boundaries, r²SCAN had the right sign for 36 of 37 pairs of guest and metal that mechanical tests find embrittled, and for 4 of 6 that they find strengthened. Three of those six changes are within 2% of zero, and it wrongly has Th weaken Ir by about 30%. Two more pairs had too few values. Most of the measurements are loose, and the strengths' sizes are unchecked.", "doubts": ["Some of these results are doubtful; see the notes after them."], "the_clean_boundary": {"strain_percent_and_stress_GPa": {"r²SCAN": [[0.0, -0.2], [3.0, 5.7], [6.0, 10.1], [9.0, 13.5], [10.5, 14.8], [11.25, 15.4], [12.0, 12.2], [15.0, 13.1], [18.0, 12.0, "not fully relaxed"]], "PBEsol": [[0.0, 0.0], [3.0, 6.1], [6.0, 10.5], [9.0, 14.0], [12.0, 16.6], [12.75, 12.5], [13.5, 12.8], [15.0, 13.8], [18.0, 12.2], [21.0, 11.0, "not fully relaxed"]], "RPBE": [[0.0, -0.2], [3.0, 4.2], [6.0, 7.5], [9.0, 10.1], [12.0, 11.9], [12.75, 8.9], [13.5, 9.0], [15.0, 9.7], [18.0, 8.2, "not fully relaxed"], [21.0, 8.1, "not fully relaxed"]]}, "strength_GPa": {"r²SCAN": 15.4, "PBEsol": 16.6, "RPBE": 11.9}, "r²SCAN_at_the_highest_stress": {"mean_sideways_stress_GPa": 8.6, "shear_stress_on_the_plane_GPa": 0.0}, "r²SCAN_structures": {"most_stretched_bond": {"atoms": "Cu–Cu", "length_A": {"at_0_percent": 2.45, "at_the_highest_stress": 2.84}, "its_nearer_atom_from_a_boundary_A": 0.5}, "roomiest_hole": {"at_0_percent": {"radius_to_the_nearest_nucleus_A": 1.9, "that_atom's_first_distance_from_a_boundary_A": 1}, "at_the_highest_stress": {"radius_to_the_nearest_nucleus_A": 2.2, "that_atom's_first_distance_from_a_boundary_A": 1}, "at_18_percent_not_fully_relaxed": {"radius_to_the_nearest_nucleus_A": 2.8, "that_atom's_first_distance_from_a_boundary_A": 1}}, "largest_sideways_slip_between_neighbours_A": {"at_the_highest_stress": 0.1, "at_18_percent_not_fully_relaxed": 1.9}}}, "the_boundary_with_Pb": {"strain_percent_and_stress_GPa": {"r²SCAN": [[0.0, -5.1], [3.0, 1.1], [6.0, 3.9], [9.0, 7.7], [12.0, 10.7], [13.5, 11.0], [14.25, 11.6], [15.0, 9.8], [18.0, 7.5, "not fully relaxed"]], "PBEsol": [[0.0, -4.9], [3.0, 0.2], [6.0, 4.5], [9.0, 8.3], [12.0, 10.1], [15.0, 12.9], [18.0, 14.8], [18.75, 13.5], [19.5, 13.6], [21.0, 10.2, "not fully relaxed"]], "RPBE": [[0.0, -4.1], [3.0, -0.5], [6.0, 2.7], [9.0, 5.7], [12.0, 8.0], [12.75, 8.4], [13.5, 7.8], [15.0, 6.9], [18.0, 5.4, "not fully relaxed"]]}, "last_stress_before_it_first_gave_way_GPa": {"r²SCAN": 1.1}, "strength_GPa": {"r²SCAN": 11.6, "PBEsol": 14.8, "RPBE": 8.4}, "r²SCAN_at_the_highest_stress": {"mean_sideways_stress_GPa": 9.3, "shear_stress_on_the_plane_GPa": 0.7}, "r²SCAN_structures": {"most_stretched_bond": {"atoms": "Cu–Cu", "length_A": {"at_0_percent": 2.63, "at_the_highest_stress": 4.2}, "its_nearer_atom_from_a_boundary_A": 0.6}, "roomiest_hole": {"at_0_percent": {"radius_to_the_nearest_nucleus_A": 2.0, "that_atom's_first_distance_from_a_boundary_A": 1}, "at_the_highest_stress": {"radius_to_the_nearest_nucleus_A": 2.4, "that_atom's_first_distance_from_a_boundary_A": 1}, "at_18_percent_not_fully_relaxed": {"radius_to_the_nearest_nucleus_A": 3.2, "that_atom's_first_distance_from_a_boundary_A": 1}}, "largest_sideways_slip_between_neighbours_A": {"at_the_highest_stress": 1.6, "at_18_percent_not_fully_relaxed": 2.9}}}, "result": {"strength_GPa": {"r²SCAN": 11.6, "PBEsol": 14.8, "RPBE": 8.4}, "change_from_the_clean_boundary_percent": {"r²SCAN": -24.4, "PBEsol": -11.0, "RPBE": -29.1}, "agreement": "The methods span 43% of the highest strength. In r²SCAN, PBEsol and RPBE it's weaker than the clean boundary. In r²SCAN, PBEsol and RPBE a boundary rearranged before its highest stress, so that comparison is less sure."}, "structure": {"about": "The bicrystal at its highest stress, relaxed in r²SCAN, in Cartesian Å. Its boundaries began near 0.5 and 0.0 of its height.", "cell": [[5.067, 0.0, 0.0], [2.533, 7.6, 0.0], [0.0, 0.0, 27.871]], "atoms": ["Cu 4.44 -0.84 0.42", "Cu 4.45 5.02 2.26", "Cu 5.71 7.16 2.77", "Cu 4.44 1.64 3.54", "Cu 5.71 3.77 4.16", "Cu 4.45 5.90 4.72", "Cu 0.65 0.40 5.38", "Cu 4.45 2.52 6.03", "Cu 5.71 4.64 6.65", "Cu 4.44 6.74 7.28", "Cu 0.65 1.26 7.89", "Cu 4.44 3.38 8.54", "Cu 5.71 5.48 9.20", "Cu 4.45 7.62 9.79", "Cu 0.65 2.14 10.39", "Cu 4.44 4.22 11.14", "Cu 5.72 6.36 11.66", "Cu 0.63 4.63 13.51", "Cu 5.68 7.09 14.18", "Cu 6.96 5.38 15.65", "Cu 5.70 3.06 15.91", "Cu 1.90 0.62 16.15", "Cu 5.69 6.47 17.66", "Cu 1.90 4.09 17.90", "Cu 5.70 1.70 18.12", "Cu 6.97 7.57 19.65", "Cu 5.70 5.16 19.90", "Cu 1.90 2.76 20.13", "Cu 5.70 1.04 21.67", "Cu 6.97 6.23 21.90", "Cu 5.71 3.83 22.14", "Cu 1.90 2.09 23.68", "Cu 5.71 -0.30 23.88", "Cu 6.98 4.92 24.14", "Cu 5.71 3.18 25.65", "Cu 1.91 0.74 25.89", "Cu 5.71 6.02 26.15", "Cu 6.99 4.31 27.62", "Cu 1.92 -0.83 0.41", "Cu 3.18 2.95 1.67", "Cu 1.90 5.02 2.26", "Cu 3.18 7.16 2.79", "Cu 1.92 1.65 3.54", "Cu 3.18 3.76 4.13", "Cu 1.91 5.90 4.73", "Cu 3.18 0.39 5.39", "Cu 1.91 2.52 6.03", "Cu 3.18 4.64 6.65", "Cu 1.91 6.74 7.27", "Cu 3.18 1.26 7.89", "Cu 1.91 3.39 8.53", "Cu 3.18 5.49 9.20", "Cu 1.91 7.62 9.77", "Cu 3.17 2.14 10.39", "Cu 1.91 4.22 11.16", "Cu 3.17 6.36 11.67", "Cu 1.90 0.83 12.25", "Cu 3.16 4.62 13.52", "Cu 3.18 7.08 14.17", "Cu 4.43 5.37 15.66", "Cu 3.16 3.06 15.91", "Cu 4.43 0.61 16.15", "Cu 3.16 6.48 17.66", "Cu 4.43 4.10 17.92", "Cu 3.17 1.70 18.12", "Cu 4.43 7.57 19.66", "Cu 3.17 5.17 19.90", "Cu 4.44 2.76 20.13", "Cu 3.17 1.03 21.67", "Cu 4.44 6.23 21.90", "Cu 3.18 3.83 22.14", "Cu 4.43 2.09 23.68", "Cu 3.17 -0.30 23.89", "Cu 4.44 4.92 24.14", "Cu 3.17 3.17 25.64", "Cu 4.44 0.74 25.89", "Cu 3.18 6.03 26.14", "Cu 4.42 4.31 27.62", "Pb 4.44 1.94 13.24", "Pb 0.64 1.85 0.69"]}, "notes_on_the_results": {"doubts": ["In r²SCAN, PBEsol and RPBE, the boundary with Pb gave way in part before its highest stress, so that is a rearranged structure's, and may depend much on the steps and the shaking."]}, "run_times": ["r²SCAN stresses of the perfect crystal, for its lattice, in VASP (1 atoms): 138 s on 16 vCPUs (AMD EPYC).", "PBEsol stresses of the perfect crystal, for its lattice, in VASP (1 atoms): 50 s on 16 vCPUs (AMD EPYC).", "RPBE stresses of the perfect crystal, for its lattice, in VASP (1 atoms): 86 s on 16 vCPUs (AMD EPYC).", "r²SCAN relaxation in VASP, 18 runs (80 atoms): 4,489 to 29,564 s each on 32 vCPUs (AMD EPYC, Intel Xeon).", "PBEsol relaxation in VASP, 20 runs (80 atoms): 1,415 to 14,325 s each on 32 vCPUs (AMD EPYC, Intel Xeon).", "RPBE relaxation in VASP, 19 runs (80 atoms): 1,489 to 20,824 s each on 32 vCPUs (AMD EPYC, Intel Xeon)."]}